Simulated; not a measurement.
{"material": "Fd-3m LaNi₂(111) on P6₃/mmc GaSe(0001)", "family": "metals on semiconductors and insulators", "design": {"substrate": "GaSe P6_3/mmc", "film": "LaNi2", "fit": 1}, "method": "One abrupt interface between two stoichiometric slabs in vacuum, at 0 K, with the film strained to the substrate. Indices are on the axes of each space group's standard setting. Each crystal was relaxed beforehand in r²SCAN+rVV10 in VASP. The learned potential PET-MAD ranked its faces and endings, and with D3 chose the arrangement, and but for magnetic metals and some other magnets set the film's thinning and inner displacements and each slab's far face, which DFT holds as they are. r²SCAN+rVV10 in our DFT code (PAW, 480 eV, dipole correction) relaxed up to 6 Å on each side of the interface, and the same atoms of each slab alone, for up to three pairs of endings. The values are those of the pair with the highest work of separation less the cost of its two cuts, which is the potential's less what the bare slabs gain in DFT. Band edges are those of the unstrained bulk crystals in HSE06, plus any spin–orbit shift from r²SCAN in VASP, lined up by the atoms' potentials in each slab's middle, and followed to the interface along any field there.", "check_against_measurements": {"summary": "The barriers were compared with published measurements on 249 pairs, whatever face was measured and with a pair's two barriers related by its measured gap, and were 0.45 eV off for electrons and 0.53 for holes (root mean square), with the largest misses on wide gaps. Their differences between two substrates under one metal beat predicting none, though for electrons only narrowly without the gaps of over 5 eV, but those between two metals on one substrate didn't: they were 0.44 eV off against 0.38, though 70% of those measured at 0.2 eV or more had the right sign. The works were compared with those of 62 pairs, mostly from liquid drops on ceramics or glass and then raised by 28% (the median by which the solid metals' calculated surface energies exceed their liquids' measured surface tensions), and were 0.76 J/m² too high on average, most of all on nitrides, SiC and diamond, and their differences were worse than predicting none (1.04 against 0.54 J/m²). The dipole is unchecked. Where two metals' barriers were calculated to differ by 0.65 eV or more, the measured difference was typically a third of that, so a ranking of metals is the calculation's, and may not hold in real contacts. The 25 electron barriers that were calculated at 0.6 eV or less, with 1.5 eV or more for holes, were 0.5 eV too low on average. About a fifth of the library was added after this comparison: most of its magnets, ordered alloys and semimetals, every crystal of over 24 atoms, and those with Pr, Nd or a noble gas. Eleven electron barriers with those metals, seven of them Cr's, were then 0.77 eV off, or 0.43 without Cr on BN, which was 2.2 eV too low. Three more were stopped unfinished.", "properties": {"electron barrier": {"bar": "missed, with an error in a change of substrate of 0.63 eV, against a bar of 0.40 and 1.31 for predicting no change", "least_change_taken_as_resolved": "0.65 eV"}, "hole barrier": {"bar": "missed, with an error in a change of substrate of 0.80 eV, against a bar of 0.40 and 1.71 for predicting no change", "least_change_taken_as_resolved": "0.8 eV"}}, "failed": {"a barrier's change between two metals on one substrate": "an error of 0.44 eV, against a bar of 0.40 and 0.38 for predicting no change", "work of separation": "an error in a change of 1.04 J/m², against a bar of 0.45 and 0.54 for predicting no change"}}, "known_limit": "Against measurements of liquid metals on crystals with a gap, this method's works of separation did worse than predicting no change. They are those of ideal, clean faces, and can be many times the measured ones, above all on diamond, SiC and nitrides.", "warnings": ["Nothing tests how far the two crystals would react in time, or whether this interface could be grown. Other faces, endings or oxygen contents can give very different values."], "caution": "Some of these results are doubtful; see the notes after them.", "substrate": {"formula": "GaSe", "space_group": "P6_3/mmc", "lattice_lengths_A": [3.757, 3.757, 16.024], "face": "(0001)", "cells_in_the_ending": 1, "outer_planes_before_relaxing": "Se, Ga at 1.2 Å", "on_the_relaxed_bare_face": "each element's outermost atom lies at a depth of 0.0 Å for Se and 1.2 Å for Ga", "hse06_gap_eV": 1.79, "r2scan_rvv10_gap_without_spin_orbit_coupling_eV": 1.41, "spin_orbit_coupling_included": true, "bare_ionisation_energy_eV": 5.44, "bare_electron_affinity_eV": 3.64}, "film": {"formula": "LaNi2", "space_group": "Fd-3m", "lattice_lengths_A": [7.277, 7.277, 7.277], "face": "(111)", "cells_in_the_ending": 1, "outer_planes_before_relaxing": "La, Ni₃ at 1.6 Å", "on_the_relaxed_bare_face": "each element's outermost atom lies at a depth of 0.0 Å for La and 1.6 Å for Ni", "note": "The lattice lengths are the unstrained crystal's, and the bare levels the strained film's.", "bare_work_function_eV": 2.55}, "fit": "4 cells of LaNi₂(111) on 7 of GaSe(0001), with [01-1] along [5-4-10], in 85.6 Å² and 156 atoms; the film is strained by −3.4% and −3.4% in the plane and +3.8% along its normal", "values": {"electron_barrier_eV": 1.2, "hole_barrier_eV": 0.6, "work_of_separation_J_per_m2": 1.32, "shortest_distance_across_A": 2.31, "interface_dipole_eV": -2.29}, "standard_errors": {}, "definitions": {"electron_barrier_eV": "The substrate's conduction edge less the Fermi level.", "hole_barrier_eV": "The Fermi level less the substrate's valence edge.", "work_of_separation_J_per_m2": "The energy to part the interface into two relaxed slabs, with the film still strained.", "shortest_distance_across_A": "The shortest distance between an atom of the substrate and one of the film.", "interface_dipole_eV": "How far joining raises the film's levels against the substrate's, from where a common vacuum level puts them."}, "search": ["the learned potential PET-MAD, with D3's dispersion, relaxed 32 placings of 2 pairs of endings, and has a work of separation of 0.81 J/m² for this one", "GaSe ends, before relaxing and in one cell of its face, in Se, Ga at 1.2 Å", "LaNi₂ ends, before relaxing and in one cell of its face, in La, Ni₃ at 1.6 Å"], "other_endings": ["in the same DFT with LaNi₂ ending in Ni, La at 0.5 Å, Ni₃ at 2.1 Å, which ranks 0.23 J/m² behind: electron barrier 0.85 eV, hole barrier 0.94 eV, dipole −1.11 eV and work of separation 1.09 J/m², with a bare work function of 3.38 eV for LaNi₂ and Ni–Se nearest across (its joined cell's furthest atom, of Se, moved 1.09 Å)"], "bonding": "shortest distance across 2.31 Å (Ni–Se, the film's atom first); contacts within 1.17 times their covalent radii and 0.7 Å of both atoms' shortest: Ni–Se 3.5 per nm² at 2.31–2.39 Å, La–Se 11.7 per nm² at 2.96–3.29 Å, La–Ga 1.2 per nm² at 3.14 Å", "structure": {"cell_A": [[-1.879, 9.762, 0.0], [-7.515, -6.508, 0.0], [0.0, 0.0, 50.4]], "symbols": "Se Ga Ga Se Se Ga Ga Se Se Ga Ga Se Se Ga Ga Se Se Ga Ga Se Se Ga Ga Se Se Ga Ga Se Se Ga Ga Se Se Ga Ga Se Se Ga Ga Se Se Ga Ga Se Se Ga Ga Se Se Ga Ga Se Se Ga Ga Se Se Ga Ga Se Se Ga Ga Se Se Ga Ga Se Se Ga Ga Se Se Ga Ga Se Se Ga Ga Se Se Ga Ga Se Ni La Ni Ni Ni La Ni La Ni Ni Ni La Ni La Ni Ni Ni La Ni La Ni Ni Ni La Ni La Ni Ni Ni La Ni La Ni Ni Ni La Ni La Ni Ni Ni La Ni La Ni Ni Ni La Ni La Ni Ni Ni La Ni La Ni Ni Ni La Ni La Ni Ni Ni La Ni La Ni Ni Ni La", "substrate_atoms": 84, "positions_from_the_learned_potential_A": [[-5.64, -1.08, 7.34], [-3.76, -2.17, 8.5], [-3.76, -2.17, 10.94], [-5.64, -1.08, 12.1], [-3.76, -2.17, 15.36], [-5.64, -1.08, 16.52], [-5.64, -1.08, 18.95], [-3.76, -2.17, 20.11], [-5.64, -1.08, 23.37], [-3.76, -2.16, 24.51], [-3.71, -2.16, 27.0], [-5.61, -1.11, 28.27], [-7.52, 2.17, 7.34], [-5.64, 1.09, 8.5], [-5.64, 1.08, 10.94], [-7.52, 2.17, 12.1], [-5.64, 1.08, 15.36], [-7.52, 2.17, 16.52], [-7.52, 2.17, 18.95], [-5.64, 1.08, 20.11], [-7.52, 2.17, 23.37], [-5.63, 1.08, 24.51], [-5.6, 1.06, 27.0], [-7.49, 2.17, 28.17], [-3.76, 2.17, 7.34], [-1.88, 1.09, 8.5], [-1.88, 1.08, 10.94], [-3.76, 2.17, 12.1], [-1.88, 1.08, 15.36], [-3.76, 2.17, 16.52], [-3.76, 2.17, 18.95], [-1.88, 1.08, 20.11], [-3.76, 2.17, 23.37], [-1.89, 1.08, 24.51], [-1.88, 1.08, 27.0], [-3.74, 2.16, 28.28], [-5.64, 5.43, 7.34], [-3.76, 4.34, 8.5], [-3.76, 4.34, 10.94], [-5.64, 5.42, 12.1], [-3.76, 4.34, 15.36], [-5.64, 5.42, 16.52], [-5.64, 5.42, 18.95], [-3.76, 4.34, 20.11], [-5.64, 5.42, 23.37], [-3.75, 4.34, 24.5], [-3.66, 4.37, 27.0], [-5.62, 5.41, 28.15], [-7.52, -4.34, 7.34], [-7.52, 4.34, 8.5], [-7.51, 4.34, 10.94], [-7.52, -4.34, 12.1], [-7.52, 4.34, 15.36], [-7.52, -4.34, 16.52], [-7.52, -4.34, 18.95], [-7.52, 4.34, 20.11], [-7.52, -4.34, 23.37], [-7.52, 4.34, 24.49], [-7.49, 4.32, 26.94], [-7.48, -4.36, 28.16], [-1.88, 5.43, 7.34], [-7.52, -2.17, 8.5], [-7.51, -2.17, 10.94], [-1.88, 5.42, 12.1], [-7.52, -2.17, 15.36], [-1.88, 5.42, 16.52], [-1.88, 5.42, 18.95], [-7.52, -2.17, 20.11], [-1.88, 5.42, 23.37], [-7.52, -2.16, 24.5], [-7.56, -2.15, 26.99], [-1.85, 5.41, 28.48], [-1.88, -1.08, 7.34], [-1.88, 7.6, 8.5], [-1.88, 7.59, 10.94], [-1.88, -1.08, 12.1], [-1.88, 7.59, 15.36], [-1.88, -1.08, 16.52], [-1.88, -1.08, 18.95], [-1.88, 7.59, 20.11], [-1.88, -1.08, 23.37], [-1.89, 7.58, 24.5], [-1.84, 7.5, 27.0], [-1.83, -1.09, 28.28], [-4.66, -2.77, 42.95], [-3.73, 7.52, 43.06], [-6.1, -3.06, 41.12], [-4.18, -1.4, 41.11], [-5.58, 5.87, 41.12], [-3.72, 7.52, 39.67], [-4.66, 4.81, 38.95], [-4.66, -2.78, 38.44], [-2.31, 7.79, 36.84], [-4.19, 6.16, 36.84], [-2.78, -1.16, 36.84], [-4.74, -2.78, 35.27], [-3.71, 7.51, 34.72], [-4.69, 4.9, 34.01], [-3.28, -2.51, 32.44], [-5.14, -4.14, 32.53], [-5.58, -1.64, 32.57], [-7.2, -2.61, 30.74], [-1.84, 5.36, 42.95], [-6.54, -0.62, 43.06], [-3.28, 5.07, 41.12], [-1.36, 6.74, 41.11], [-0.88, 4.24, 41.12], [-6.53, -0.61, 39.67], [-7.47, -3.32, 38.95], [-1.84, 5.35, 38.44], [-5.13, -0.34, 36.84], [-7.01, -1.97, 36.84], [-7.48, 0.47, 36.84], [-1.82, 5.35, 35.26], [-6.54, -0.62, 34.72], [-7.54, -3.43, 33.98], [-7.95, -0.82, 32.55], [-2.27, 3.97, 32.53], [-2.84, 6.41, 32.54], [-4.29, 4.29, 30.76], [-5.6, 2.11, 42.95], [-2.79, 2.64, 43.06], [-7.04, 1.82, 41.12], [-5.12, 3.48, 41.11], [-4.64, 0.99, 41.12], [-2.78, 2.64, 39.67], [-3.72, -0.07, 38.95], [-5.6, 2.1, 38.44], [-1.37, 2.91, 36.84], [-3.25, 1.28, 36.84], [-3.72, 3.72, 36.84], [-5.55, 2.14, 35.27], [-2.78, 2.64, 34.72], [-3.72, -0.08, 34.07], [-4.15, 2.33, 32.57], [-6.05, 0.76, 32.44], [-6.52, 3.2, 32.53], [-1.63, 8.01, 30.75], [-0.9, 0.48, 42.95], [-7.48, 4.26, 43.06], [-2.34, 0.19, 41.12], [-0.42, 1.86, 41.11], [-1.82, 9.12, 41.12], [-7.47, 4.27, 39.67], [-8.41, 1.56, 38.95], [-0.9, 0.47, 38.44], [-6.07, 4.54, 36.84], [-7.95, 2.91, 36.84], [-6.54, -4.41, 36.84], [-0.89, 0.4, 35.28], [-7.47, 4.26, 34.72], [-8.31, 1.56, 33.99], [-7.0, -5.78, 32.52], [-1.43, -0.89, 32.58], [-1.84, 1.53, 32.43], [-3.73, -0.02, 30.78]], "relaxed_positions_A": [[-5.64, -1.08, 7.34], [-3.76, -2.17, 8.5], [-3.76, -2.17, 10.94], [-5.64, -1.08, 12.1], [-3.76, -2.17, 15.36], [-5.64, -1.08, 16.52], [-5.64, -1.08, 18.95], [-3.76, -2.17, 20.11], [-5.64, -1.08, 23.37], [-3.74, -2.13, 24.46], [-3.7, -1.85, 26.89], [-5.6, -0.85, 28.12], [-7.52, 2.17, 7.34], [-5.64, 1.09, 8.5], [-5.64, 1.08, 10.94], [-7.52, 2.17, 12.1], [-5.64, 1.08, 15.36], [-7.52, 2.17, 16.52], [-7.52, 2.17, 18.95], [-5.64, 1.08, 20.11], [-7.52, 2.17, 23.37], [-5.65, 1.11, 24.49], [-5.63, 1.38, 26.95], [-7.06, 2.67, 28.45], [-3.76, 2.17, 7.34], [-1.88, 1.09, 8.5], [-1.88, 1.08, 10.94], [-3.76, 2.17, 12.1], [-1.88, 1.08, 15.36], [-3.76, 2.17, 16.52], [-3.76, 2.17, 18.95], [-1.88, 1.08, 20.11], [-3.76, 2.17, 23.37], [-1.89, 1.07, 24.44], [-1.91, 1.25, 26.87], [-3.67, 2.5, 28.05], [-5.64, 5.43, 7.34], [-3.76, 4.34, 8.5], [-3.76, 4.34, 10.94], [-5.64, 5.42, 12.1], [-3.76, 4.34, 15.36], [-5.64, 5.42, 16.52], [-5.64, 5.42, 18.95], [-3.76, 4.34, 20.11], [-5.64, 5.42, 23.37], [-3.76, 4.34, 24.56], [-3.45, 4.9, 26.94], [-5.75, 5.79, 28.03], [-7.52, -4.34, 7.34], [-7.52, 4.34, 8.5], [-7.51, 4.34, 10.94], [-7.52, -4.34, 12.1], [-7.52, 4.34, 15.36], [-7.52, -4.34, 16.52], [-7.52, -4.34, 18.95], [-7.52, 4.34, 20.11], [-7.52, -4.34, 23.37], [-7.51, 4.32, 24.46], [-7.48, 4.5, 26.87], [-7.54, -4.14, 27.89], [-1.88, 5.43, 7.34], [-7.52, -2.17, 8.5], [-7.51, -2.17, 10.94], [-1.88, 5.42, 12.1], [-7.52, -2.17, 15.36], [-1.88, 5.42, 16.52], [-1.88, 5.42, 18.95], [-7.52, -2.17, 20.11], [-1.88, 5.42, 23.37], [-7.51, -2.17, 24.54], [-7.83, -1.75, 26.92], [-1.89, 5.13, 30.59], [-1.88, -1.08, 7.34], [-1.88, 7.6, 8.5], [-1.88, 7.59, 10.94], [-1.88, -1.08, 12.1], [-1.88, 7.59, 15.36], [-1.88, -1.08, 16.52], [-1.88, -1.08, 18.95], [-1.88, 7.59, 20.11], [-1.88, -1.08, 23.37], [-1.87, 7.47, 24.86], [-1.8, 6.69, 27.51], [-1.91, -0.78, 28.19], [-4.67, -2.87, 42.82], [-3.74, 7.42, 42.93], [-6.11, -3.16, 40.98], [-4.19, -1.49, 40.98], [-5.59, 5.78, 40.99], [-3.73, 7.43, 39.54], [-4.67, 4.72, 38.82], [-4.67, -2.88, 38.3], [-2.32, 7.7, 36.7], [-4.2, 6.07, 36.7], [-2.79, -1.25, 36.7], [-4.72, -2.89, 35.16], [-3.72, 7.4, 34.54], [-4.68, 4.75, 33.84], [-3.28, -2.58, 32.37], [-5.11, -4.25, 32.38], [-5.54, -1.72, 32.4], [-6.58, -2.83, 30.4], [-1.85, 5.27, 42.82], [-6.56, -0.71, 42.93], [-3.29, 4.98, 40.98], [-1.37, 6.64, 40.98], [-0.89, 4.15, 40.99], [-6.55, -0.71, 39.54], [-7.49, -3.42, 38.82], [-1.85, 5.26, 38.3], [-5.14, -0.44, 36.7], [-7.02, -2.07, 36.7], [-7.49, 0.37, 36.7], [-1.83, 5.26, 35.13], [-6.59, -0.73, 34.54], [-7.53, -3.48, 33.74], [-7.89, -0.96, 32.37], [-2.37, 3.8, 32.41], [-2.88, 6.37, 32.38], [-4.98, 4.19, 30.46], [-5.61, 2.01, 42.82], [-2.8, 2.54, 42.93], [-7.05, 1.72, 40.98], [-5.13, 3.39, 40.98], [-4.65, 0.89, 40.99], [-2.79, 2.55, 39.54], [-3.73, -0.16, 38.82], [-5.61, 2.0, 38.3], [-1.38, 2.82, 36.7], [-3.27, 1.19, 36.7], [-3.73, 3.63, 36.7], [-5.63, 2.0, 35.15], [-2.8, 2.55, 34.57], [-3.73, -0.2, 33.85], [-4.24, 2.27, 32.44], [-6.07, 0.67, 32.39], [-6.59, 3.09, 32.38], [-1.66, 8.19, 30.27], [-0.91, 0.39, 42.82], [-7.5, 4.17, 42.93], [-2.35, 0.1, 40.98], [-0.43, 1.76, 40.98], [-1.83, 9.03, 40.99], [-7.48, 4.17, 39.54], [-8.43, 1.46, 38.82], [-0.91, 0.38, 38.3], [-6.08, 4.44, 36.7], [-7.96, 2.82, 36.7], [-6.55, -4.51, 36.7], [-0.9, 0.34, 35.15], [-7.5, 4.17, 34.56], [-8.4, 1.47, 33.71], [-7.05, -5.82, 32.35], [-1.44, -0.96, 32.39], [-1.91, 1.41, 32.41], [-3.69, 0.27, 30.47]], "largest_force_eV_per_A": 0.044}, "notes_on_the_results": {"warnings": ["The joined cell has rearranged, moving an atom of Se in GaSe by 2.5 Å, and another search could end elsewhere.", "The crystals have begun to react or mix, and the values include that. These atoms have lost at least half of their shortest bonds to their own crystal, and are bonded to the other: 1 Se of GaSe (from Ga to Ni)."]}, "run_times": ["structure search with the learned potential PET-MAD and D3 (156 atoms): 421 s on 16 vCPUs (Intel Xeon).", "r²SCAN+rVV10 potentials and edges of a bulk crystal in our DFT code (8 atoms): 7 s on 16 vCPUs (Intel Xeon).", "HSE06 band edges of a bulk crystal in our DFT code (8 atoms): 7 s on 16 vCPUs (AMD EPYC).", "r²SCAN+rVV10 relaxation of a slab in our DFT code, 3 runs (84 to 156 atoms): 70 to 917 s each on 16 vCPUs (AMD EPYC, Intel Xeon).", "r²SCAN+rVV10 single point of a slab in our DFT code, 2 runs (156 atoms): 310 to 495 s each on 60 vCPUs (AMD EPYC, Intel Xeon).", "r²SCAN+rVV10 single point of a slab in our DFT code (84 atoms): 62 s on 16 vCPUs (AMD EPYC).", "r²SCAN+rVV10 relaxation of a slab in our DFT code, 2 runs (72 atoms): 504 to 1,321 s each on 16 vCPUs (Intel Xeon).", "r²SCAN+rVV10 single point of a slab in our DFT code, 2 runs (72 atoms): 648 to 1,097 s each on 16 vCPUs (Intel Xeon)."]}